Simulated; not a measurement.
{"formula": "Gd7LuO12", "space_group": "I2_12_12_1", "property": "Bader charges", "method": {"name": "r²SCAN, with Bader's analysis of the density", "program": "our DFT code", "known_error": "In our tests on over 100 crystals, our DFT code's and VASP's mean charges of an element differed by 0.01 e in the median, and by about 0.3 e at most, in perchlorates, where our DFT code's match a calculation with all the electrons."}, "notes": ["A Bader charge is not an oxidation state: in a salt it's usually smaller, and in an alloy it also counts how the atoms share the space.", "Our own script averages the atoms' charges, and gives any maximum of the density on a bond between two like atoms of a non-metal or metalloid to those atoms.", "The remaining notes are on the crystal's structure and ground state.", "The gap in r²SCAN is typically 20 to 30% too narrow, by our tests.", "r²SCAN can choose the wrong magnetic order, or give one to a crystal that really has none."], "structure": {"cell": {"a": 10.739, "b": 10.742, "c": 10.755}, "sites": [["Gd", "4a", 0.0312, 0, 0.25], ["Gd", "4b", 0.25, 0.4706, 0], ["Gd", "4b", 0.25, 0.9683, 0], ["Gd", "4c", 0, 0.25, 0.0297], ["Gd", "4c", 0, 0.25, 0.5332], ["Gd", "8d", 0.2471, 0.2494, 0.7518], ["Lu", "4a", 0.5324, 0, 0.25], ["O", "8d", 0.1049, 0.3543, 0.877], ["O", "8d", 0.1107, 0.1518, 0.3794], ["O", "8d", 0.1169, 0.1055, 0.6537], ["O", "8d", 0.1215, 0.3906, 0.1502], ["O", "8d", 0.1498, 0.38, 0.6121], ["O", "8d", 0.1508, 0.1209, 0.1084]], "relaxed_in": "r²SCAN", "starting_structure": "a guess, made by putting other elements into another crystal's structure, and relaxing or resizing it with learned potentials"}, "values": {"mean_charges_e": {"Gd": 2.12, "Lu": 2.18, "O": -1.42}, "mean_basin_volumes_Å3": {"Gd": 15.3, "Lu": 12.7, "O": 15.9}}, "ground_state": {"method": "r²SCAN", "program": "our DFT code", "energy_above_hull_meV_per_atom": 4, "magnetic_order": "ferrimagnetic"}, "run_times": {"this_property": ["Our DFT code, r²SCAN single point with Bader charges (40 atoms, 72 k-points, spin-polarised): 3.2 min on 16 vCPUs (AMD EPYC)."]}}